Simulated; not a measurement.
{"what": "One O atom of 5 eV hits bare Ru(0001), along the normal, as an ion from a plasma would", "aimed_at": "point 1 of an evenly scattered sequence", "series": "Other records change one of the energy, the projectile, the angle, the aim and the surface.", "method": "Born–Oppenheimer dynamics on r²SCAN forces from plane-wave PAW DFT in VASP, at a cutoff of 400 eV, with the PAW files Ru_sv_GW and O_GW_new, the Γ point, Gaussian smearing of 0.2 eV and no dipole correction. Our script moved the atoms by velocity Verlet, with a varying time step. The slab was relaxed in r²SCAN, to forces of 0.02 eV/Å, and starts at rest, with no thermal or zero-point motion. The O arrives as a neutral atom with 5 eV far from the surface, and stands for an ion that has been neutralised on its way in. It starts 1.0 Å beyond a bond's length, without spin, which the metal would soon quench, and at the speed that gives the total energy of the spin-polarised atom far away. The atoms at the slab's back are on weak springs, with friction and a mass of at least 16 daltons, so that they take up the shock as a deep solid would. Atoms over 5.3 Å to the side of the first contact have a weaker friction, which takes up what would have spread sideways, unless the projectile has touched them or they're off their sites. Spin-polarised states are tried as atoms come loose, but only for H and for those with two or more unpaired electrons when free, and not always for fast ones, which can be taken out from 1 Å beyond a bond's length. If a trial's state is lower, and the atom or group that gains the moment is loose, that gets the difference back as motion, having been pulled back by too high a state. Otherwise the difference is lost. Whatever comes clear of the slab is taken out of the cell, and its energy is corrected for the rest of its way by calculating it and the slab apart. The run ends 60 fs after the last atom had 1 eV or was on its way out, or at a limit of time or steps. It goes on for up to 510 fs after the hardest collision while a halogen, or a projectile heavier than He, is driven in and most of the energy is potential, since it may then rebound. If a bond has changed, an atom other than H is over 2 Å from its place, or the slab has gained or lost an atom, it's then relaxed with its back held, which is a sudden quench. Any fall to another spin state that VASP made by itself, between trials, counts in the total's error.", "surface": "The slab was cut from the bulk crystal, with 5 atomic layers. The lowest 2 are held at the bulk's places. For this impact it was repeated sideways, to 2.33 times the area. The cell is Ru₁₄₀, over 176 Å², and 8.4 Å thick. Here only 28 atoms count as its back, and the rest are free.", "known_errors": "This is one trajectory, and no yield or mean. The first collision changes smoothly with the aim and the energy, but what leaves and what damage stays can change wholly with a shift of a few tenths of an Å, as a real surface's vibrations would bring. The surface is undamaged, where one under a plasma is soon disordered. The electrons stay in their ground state, so an ion's neutralisation energy and any heating of the electrons are left out. The usual cells' sizes and frictions were tested with the learned potential NEP89 and a ZBL repulsion, on 780 impacts of Ar at 25 to 75 eV on 13 surfaces, against cells of about 800 to 1,500 atoms, which for the amorphous ones were wider but no deeper. The projectile's fate was the same in 97%, and the energy that it kept differed by a mean 0.4% of the impact's. Where either cell lost an atom off its top, both lost as many in about 70%. The counts of broken bonds differed by 28% of their mean. This sort of impact hasn't been checked against measurements.", "depths": "Depths count down from the host's top, which is the highest atom of its own elements in the slab at rest, outside any loose molecule, and are negative above that. Bonds are judged by distance.", "first_atoms_near_the_line_of_flight_in_r²SCAN": [{"atom": "Ru", "depth_Å": 0.0, "off_the_line_by_Å": 0.77, "bonded_to": "9 Ru", "its_shortest_bond_Å": 2.57, "Bader_charge_e": -0.06}, {"atom": "Ru", "depth_Å": 2.05, "off_the_line_by_Å": 1.3, "bonded_to": "12 Ru", "its_shortest_bond_Å": 2.57, "Bader_charge_e": 0.07}, {"atom": "Ru", "depth_Å": 2.05, "off_the_line_by_Å": 1.39, "bonded_to": "12 Ru", "its_shortest_bond_Å": 2.57, "Bader_charge_e": 0.07}, {"atom": "Ru", "depth_Å": 4.2, "off_the_line_by_Å": 0.77, "bonded_to": "12 Ru", "its_shortest_bond_Å": 2.65, "Bader_charge_e": -0.01}], "the_hardest_collision": {"about": "The step with the greatest force on the projectile, before anything had left. Its potential energy counts from the slab at rest and the projectile far away, and is a single point in each method on r²SCAN's structures. ", "fs": 21.9, "depth_Å": -1.11, "nearest_atom": "Ru", "distance_Å": 1.36, "r²SCAN_force_eV_per_Å": 41.2, "the_projectile's_kinetic_energy_eV": 2.34, "potential_energy_eV": {"r²SCAN": 2.25, "r²SCAN+rVV10": 2.13, "PBEsol": 1.5, "RPBE": 2.85}, "the_methods'_spread": "1.35 eV, which is 27% of the impact's energy", "potential_energy_in_tests_eV": {"r²SCAN with more k-points": 2.15}}, "starting_structure": {"about": "36 atoms at and beneath the first contact, relaxed in r²SCAN. All places are in Cartesian Å, with x and y from the aim, and z from the host's top. The line of flight crosses x = y = 0 at z = 2.00.", "cell": [[9.343, -10.788, 0.0], [14.014, 2.697, 0.0], [0.0, 0.0, 22.4]], "atoms": ["Ru -0.77 -0.04 0.00", "Ru 1.57 1.30 0.00", "Ru 1.57 -1.39 0.00", "Ru -0.77 2.65 0.00", "Ru -0.77 -2.74 0.00", "Ru -3.10 1.30 0.00", "Ru -3.10 -1.39 0.00", "Ru 3.90 -0.04 0.00", "Ru 1.57 4.00 0.00", "Ru 1.57 -4.09 0.00", "Ru 3.90 2.65 0.00", "Ru 3.90 -2.74 0.00", "Ru -3.10 4.00 0.00", "Ru -3.10 -4.09 0.00", "Ru -0.77 5.35 0.00", "Ru 0.01 1.30 -2.05", "Ru 0.01 -1.39 -2.05", "Ru -2.33 -0.04 -2.05", "Ru 2.35 -0.04 -2.05", "Ru -2.33 2.65 -2.05", "Ru 2.35 2.65 -2.05", "Ru -2.33 -2.74 -2.05", "Ru 2.35 -2.74 -2.05", "Ru 0.01 4.00 -2.05", "Ru 0.01 -4.09 -2.05", "Ru -4.66 1.30 -2.05", "Ru 4.68 1.30 -2.05", "Ru -4.66 -1.39 -2.05", "Ru 4.68 -1.39 -2.05", "Ru -0.77 -0.04 -4.20", "Ru 1.57 1.30 -4.20", "Ru 1.57 -1.39 -4.20", "Ru -0.77 2.65 -4.20", "Ru -0.77 -2.74 -4.20", "Ru -3.10 1.30 -4.20", "Ru -3.10 -1.39 -4.20"]}, "run_times": ["a relaxation in VASP, with no result: 5,925 s on 32 vCPUs (AMD EPYC).", "r²SCAN relaxation in VASP (140 atoms): 9,055 s on 32 vCPUs (Intel Xeon).", "single points of a free atom or molecule in VASP, in several spin states (r²SCAN) (1 atoms): 85 s on 16 vCPUs (AMD EPYC).", "a leg of a r²SCAN trajectory in VASP, 8 runs (141 atoms): 7,617 to 33,708 s each on 32 vCPUs (AMD EPYC, Intel Xeon).", "single points in VASP (r²SCAN, r²SCAN+rVV10, PBEsol, RPBE), 2 runs (140 to 141 atoms): 3,000 to 3,814 s each on 32 vCPUs (AMD EPYC, Intel Xeon).", "single points of a free atom or molecule in VASP, in several spin states (r²SCAN, r²SCAN+rVV10, PBEsol, RPBE) (1 atoms): 234 s on 16 vCPUs (AMD EPYC).", "r²SCAN single point in VASP, with Bader's charges by critic2 (140 atoms): 2,023 s on 32 vCPUs (AMD EPYC).", "single point in VASP (r²SCAN), 2 runs (140 to 141 atoms): 3,773 to 4,396 s each on 32 vCPUs (AMD EPYC)."]}